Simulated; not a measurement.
{"reaction": "Mo(MeCp)(CO)(NO) + Si(OH)3(Si(OH)3) → Mo(Si(OH)3)2(MeCp)(CO)(NO)", "site": "Si(OH)3(Si(OH)3) stands for an oxygen vacancy, which is an Si–Si bond. The surface is silica.", "fragment": "Mo(MeCp)(CO)(NO) is a fragment of the precursor Mo(MeCp)(CO)2(NO), and the cost of making it is left out.", "what": "Oxidative addition. It breaks Si–Si, and makes Mo–Si and Mo–Si.", "abbreviations": {"MeCp": "methylcyclopentadienyl, C6H7"}, "about": "In area-selective deposition, unwanted growth often starts at a few sites or flaws of the surface that should stay bare. This is one first reaction at such a site, of a precursor, a fragment of one, an inhibitor, a co-reactant or a by-product. The second reactant is a small molecule that stands for one site of a surface, and its other groups only cap the bonds that would go on into the solid. It's free in the gas, so it lacks the solid's stiffness, crowding and neighbouring sites, and a cap that bends round and binds can set a value or a trend. Each molecule is taken as a monomer, though some dimerise, as many of Al's do. The entropies and rates are those of two free molecules, so they don't give a chance of sticking to a surface. The reaction was listed by rule, so the same pair may react faster in another way, and its molecules may never have been made. A complex may be held by a cap, and needn't be the lowest. Formulas show which atoms were joined at the start, and no multiple bonds.", "method": {"program": "PySCF 2.15.1, in Gaussian basis sets with density fitting. Elements beyond Kr have scalar-relativistic core potentials, and lighter ones no relativity.", "search": "The learned potential OrbMol-v2 searched each molecule's shapes, conformers and spins. It sought the path from random guesses with the bonds half made, and by drawing the free molecules together, and followed each saddle down on both sides. Isomers of one complex are taken to interconvert freely.", "structures": "The lowest few forms of each molecule and the lowest path's saddles were relaxed in ωB97X-D3(BJ), in def2-TZVP with def2-SVP on C and H. So were that path's intermediates, and the reactants' complex and the deepest one where the potential binds them by over 34 kJ/mol, in one whole spin. That functional also gave the harmonic vibrations (by finite differences), the dipoles, the Mayer bond orders and the Hirshfeld charges, whose free atoms are spherical, spin-restricted Hartree–Fock ones.", "energies": "Single points on those structures in def2-TZVPD, with no counterpoise correction. ωB97M-V is the main method, and each molecule has the spin that is lowest in it. Open shells are unrestricted, and so is a singlet saddle, pair's complex or molecule with a partly filled d shell, where ωB97X-D3(BJ) finds that lower. Those states were tested for stability only in that functional, from which the others start. The d⁰ molecules of Cr, Ru and Os were tested too, unless a doubt says otherwise, but are taken as open shells only where all four functionals prefer that by 8 kJ/mol or more, since exact exchange favours it. Other singlet molecules are restricted and untested. r²SCAN has no exact exchange, and usually puts barriers too low. Spin–orbit coupling is left out, but for the levels of free O, OH and halogen atoms, which are from separate first-order PBE0 runs in our DFT code.", "thermal_terms": "Ideal gases at 1 bar, of rigid rotors with unscaled harmonic vibrations, each in one conformer. The entropy of modes under about 100 cm⁻¹ is damped by Grimme's formula. All the methods share these terms.", "rates": "Transition-state theory from the free reactants over each saddle, with Eckart's tunnelling. That is in series with their meeting, as hard spheres 5 Å across, and with the products' parting, by detailed balance with such a meeting (or for a single product, with its falling apart at kT/h). They're forward rates, in the limit of high pressure, with any complex in a steady state. An error of 10 kJ/mol changes one eightfold at 300 °C. The shared entropies' error can be tenfold too, and isn't in the spread."}, "known_errors": ["Against measurements on small molecules, ωB97M-V missed three of our five marks. Its reaction enthalpies are off by 7 kJ/mol on average (8%) in 27 cases with no transition metal, which passed, and by 20 (24%) in 14 with one, which missed. Its 16 rates of abstraction are off threefold on average, which passed. Its 12 other rates are off twentyfold, and their changes between like cases by 106%, which missed. The worst are its only two of transition metals: Ti(NMe2)4 with NH3 is ten million times too slow, for no known reason, and Fe(CO)4 with H2, which changes spin, 20,000 times too fast. Its 20 activation energies are off by 7 kJ/mol (42%), which missed. In that order CCSD(T), which lacks that Ti case, is off by 6%, 16%, elevenfold, eightfold and 21%. Four more cases have no calculated rate. Nearly all the rates are of silanes and germanes, and none is of Mo, W, Ru, Rh or Ir, nor of an exchange between centres, a silylation, an addition to an oxo or a transfer of O.", "In 47 random cases with a rate, most of them small, a separate search from other random starts gave one over ten times higher in 1 (2%), by 300,000 times, and over ten times lower in 2.", "DFT refines only the potential's lowest saddle for a stage, unless that fails. ", "No site's model was checked against a measurement on a surface. So a small difference between two sites may be chance."], "molecules": {"Mo(MeCp)(CO)(NO)": {"spin": "singlet", "other_spins_over_it_kJ_mol": {"triplet": {"ωB97M-V": 20.3, "PW6B95-D3(BJ)": 29.6, "PBE0-D3(BJ)": 20.4, "r²SCAN-D4": 22.7}}, "charges_e": ["Mo +0.43"], "dipole_D": 4.03, "symmetry_number": 1}, "Si(OH)3(Si(OH)3)": {"spin": "singlet", "reacting_bonds": ["Si–Si 2.32 Å, order 0.88"], "charges_e": ["Si +0.42"], "dipole_D": 0.12, "symmetry_number": 2}, "Mo(Si(OH)3)2(MeCp)(CO)(NO)": {"spin": "singlet", "reacting_bonds": ["Mo–Si 2.52 Å, order 0.74", "Mo–Si 2.54 Å, order 0.80"], "charges_e": ["Mo +0.31"], "dipole_D": 3.33, "symmetry_number": 1}}, "the_parted_bond_in_the_product": "Si–Si 2.97 Å, order 0.16", "reaction_enthalpy_at_298_K_kJ_mol": {"ωB97M-V": -209.5, "PW6B95-D3(BJ)": -198.7, "PBE0-D3(BJ)": -206.6, "r²SCAN-D4": -203.4, "range": "10.8 kJ/mol, 5% of their mean size", "signs": "agree"}, "of_which_zero_point_kJ_mol": 13.7, "reaction_entropy_at_298_K_J_mol_K": -234.1, "ωB97M-V_reaction_free_energy_at_1_bar_kJ_mol": {"100 °C": -121.9, "200 °C": -98.4, "300 °C": -75.0, "400 °C": -51.7}, "paths": [{"whole_spin": "singlet", "tries": 280, "path": "The lowest found. A lower one may exist.", "stages": [{"saddle_between": "the reactants' complex and the product, by descents on the potential, whose saddle is like this one", "imaginary_mode_cm-1": "149i", "enthalpy_over_the_free_reactants_at_298_K_kJ_mol": {"signs": "agree"}, "of_which_zero_point_kJ_mol": 8.8, "entropy_at_298_K_J_mol_K": -232.8, "parting": ["Si–Si 2.39 Å, order 0.68"], "forming": ["Mo–Si 2.91 Å, order 0.27", "Mo–Si 2.95 Å, order 0.30"], "other_bonds_between_the_two": ["Mo–O 2.55 Å, order 0.22"], "charge_on_the_first_reactants_atoms_e": 0.03, "structure_Å": "Mo 0.00 0.00 0.00; C 2.25 1.09 2.27; H 2.97 0.35 1.89; H 2.81 1.97 2.63; H 1.73 0.64 3.13; C 1.28 1.50 1.20; C 1.58 1.62 -0.20; H 2.54 1.44 -0.66; C 0.41 2.16 -0.84; H 0.31 2.38 -1.91; C -0.59 2.33 0.14; H -1.61 2.65 -0.05; C -0.07 1.91 1.40; H -0.60 1.92 2.35; C 0.60 -0.99 -1.61; O 1.08 -1.50 -2.51; N 0.71 -1.24 1.02; O 1.32 -1.94 1.78; O -3.71 0.67 0.59; H -4.09 0.37 1.42; Si -2.86 -0.49 -0.21; O -3.74 -1.60 -1.03; H -4.12 -2.30 -0.48; O -2.10 0.38 -1.40; H -2.01 -0.11 -2.22; Si -1.82 -1.73 1.54; O -1.23 -3.23 1.27; H -0.27 -3.33 1.37; O -1.35 -1.07 2.98; H -0.40 -1.10 3.16; O -3.46 -1.99 1.83; H -3.67 -2.49 2.63"}], "lowest_complexes_found": [{"what": "the reactants' complex", "enthalpy_over_the_free_reactants_at_298_K_kJ_mol": {"ωB97M-V": -143.9, "PW6B95-D3(BJ)": -134.4, "PBE0-D3(BJ)": -136.0, "r²SCAN-D4": -139.3, "range": "9.5 kJ/mol, 7% of their mean size", "signs": "agree"}, "entropy_at_298_K_J_mol_K": -214.2, "parting": ["Si–Si 2.32 Å, order 0.88"], "forming": ["Mo–Si 4.13 Å, order 0.00", "Mo–Si 3.32 Å, order 0.02"], "other_bonds_between_the_two": ["Mo–O 2.22 Å, order 0.29"], "charge_on_the_first_reactants_atoms_e": -0.08}]}], "rates": {"°C": [100, 200, 300, 400], "log10_rate_constant_cm3_per_molecule_and_s": {"ωB97M-V": [-10.6, -12.1, -13.0, -13.7], "PW6B95-D3(BJ)": [-10.2, -11.7, -12.8, -13.5], "PBE0-D3(BJ)": [-11.1, -12.5, -13.4, -14.0], "r²SCAN-D4": [-10.3, -11.8, -12.8, -13.5], "range": [0.9, 0.8, 0.6, 0.5]}, "ωB97M-V_log10_chance_per_collision": [-0.9, -2.5, -3.5, -4.2], "ωB97M-V_limited_at_300_°C_by": "a saddle", "ωB97M-V_tunnelling_factor_at_the_highest_saddle": [1.0, 1.0, 1.0, 1.0]}, "doubts": ["Some of these results are doubtful; see the notes after them."], "notes_on_the_results": {"doubts": ["The highest saddle is also held by another of the model's groups (Mo–O 2.55 Å, order 0.22). Unless that is a neighbouring group of the site itself, a surface may not offer it, so the saddle may lie too low.", "Its highest saddle lies below the free reactants in electronic energy, where transition-state theory overstates the rate. No barrier was sought on the way into the complex before it."]}, "run_times": ["search over shapes, conformers and spins, with the learned potential OrbMol-v2, 2 runs (14 to 18 atoms): 56 to 96 s each on 4 vCPUs (AMD EPYC, Intel Xeon).", "ωB97X-D3(BJ) relaxations and vibrations, and single points in four functionals, in PySCF (18 atoms): 7,595 s on 16 vCPUs (AMD EPYC).", "ωB97X-D3(BJ) relaxations and vibrations, and single points in four functionals, in PySCF (14 atoms): 511 s on 8 vCPUs (AMD EPYC).", "search over shapes, conformers and spins, with the learned potential OrbMol-v2 (32 atoms): 508 s on 16 vCPUs (Intel Xeon).", "ωB97X-D3(BJ) relaxations and vibrations, and single points in four functionals, in PySCF (32 atoms): 25,809 s on 32 vCPUs (AMD EPYC).", "search for a reaction's path, with the learned potential OrbMol-v2 (32 atoms): 5,083 s on 16 vCPUs (AMD EPYC).", "ωB97X-D3(BJ) saddle search and vibrations, and single points in four functionals, in PySCF (32 atoms): 25,311 s on 32 vCPUs (Intel Xeon).", "ωB97X-D3(BJ) relaxation of a complex, its vibrations, and single points in four functionals, in PySCF (32 atoms): 12,908 s on 32 vCPUs (Intel Xeon)."]}